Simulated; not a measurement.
{"material": "amorphous Si₈₆Mg₁₄ oxynitride with 6% N", "family": "silicate, aluminate and oxynitride glasses", "design": {"Al": 0, "Mg": 14, "Sr": 0, "La": 0, "Y": 0, "Sc": 0, "Ta": 0, "Ti": 0, "nitrogen": 6}, "nominal_atomic_percent": {"Si": 30.65, "Mg": 4.99, "O": 60.5, "N": 3.86}, "method": "One small cell of this glass, which a learned potential quenched from the melt. r²SCAN in the DFT code relaxed the atoms without spin, in a cell whose volume the potential had set, and HSE06 was run on the result. A gap lies between a cell's highest filled and lowest empty levels at Γ, so tail and defect states count. The formation energy is from the elements' crystals and O₂ and N₂ molecules, with no correction. The quench is many orders of magnitude faster than any real melt's, and the glass has no hydrogen or pores, so a deposited film may be denser or lighter. This composition may crystallise, unmix or lose nitrogen when it is really melted.", "check_against_measurements": "None of these values has been checked against measurements.", "atoms_in_the_cell": {"Mg": 4, "N": 2, "O": 49, "Si": 24}, "shows_crystalline_order": false, "formation_energy_ev_per_atom": -2.801, "r2scan_gap_ev": 4.356, "hse06_gap_ev": 5.307, "relaxation": {"converged": true, "steps": 11, "energy_change_ev": -0.142, "largest_force_left_ev_per_angstrom": 0.011}, "structure_from_the_learned_potential": {"cubic_cell_side_angstrom": 10.387, "positions_angstrom": {"Mg": [[6.712, 7.942, 1.89], [3.228, 4.62, 9.269], [4.66, 6.948, 0.18], [6.941, 0.017, 4.798]], "N": [[8.706, 0.948, 5.423], [2.953, 9.062, 3.456]], "O": [[0.025, 10.107, 7.312], [2.129, 4.512, 0.691], [3.322, 1.215, 4.38], [8.619, 7.227, 9.278], [5.573, 9.578, 6.603], [2.271, 3.599, 8.011], [1.136, 2.036, 1.075], [3.034, 9.638, 6.069], [8.882, 8.313, 1.209], [1.467, 6.715, 7.214], [5.961, 9.219, 3.527], [5.107, 5.262, 9.423], [4.699, 3.351, 4.705], [4.796, 7.332, 2.265], [0.582, 4.773, 2.646], [2.061, 0.679, 8.907], [0.934, 0.213, 4.864], [7.532, 6.243, 1.207], [6.804, 0.478, 1.028], [9.155, 6.73, 6.801], [10.157, 0.261, 9.901], [5.964, 8.532, 0.097], [6.534, 0.279, 8.777], [3.351, 2.909, 2.413], [0.212, 8.252, 3.319], [7.364, 3.49, 5.189], [1.375, 8.609, 8.966], [10.297, 4.573, 7.444], [8.888, 2.107, 0.901], [0.408, 5.546, 5.088], [4.533, 7.674, 5.083], [7.714, 4.882, 8.438], [10.371, 2.786, 9.201], [6.494, 6.7, 7.551], [9.07, 0.045, 2.471], [6.076, 1.586, 6.2], [0.48, 2.141, 6.651], [2.015, 3.57, 4.508], [2.062, 6.862, 1.959], [4.323, 1.346, 7.951], [10.283, 6.114, 0.539], [3.764, 7.895, 7.721], [3.437, 2.567, 10.204], [2.828, 6.55, 9.628], [7.512, 1.842, 3.241], [1.049, 9.346, 1.419], [4.372, 0.175, 10.262], [5.546, 4.11, 7.073], [9.743, 3.207, 4.17]], "Si": [[4.244, 8.606, 6.373], [8.417, 2.378, 4.577], [0.181, 5.924, 6.635], [2.466, 2.943, 1.087], [4.57, 8.31, 3.534], [2.496, 10.245, 4.663], [5.95, 10.11, 10.234], [10.265, 0.751, 6.037], [9.943, 9.149, 2.094], [2.326, 7.436, 8.399], [5.658, 0.607, 7.447], [8.024, 1.141, 1.858], [1.712, 8.331, 2.565], [6.101, 5.18, 8.172], [8.082, 6.442, 7.982], [0.749, 3.234, 7.816], [10.24, 1.801, 0.06], [8.8, 6.825, 0.457], [0.582, 4.247, 4.155], [0.776, 10.074, 8.739], [1.147, 5.627, 1.425], [3.338, 2.778, 4.035], [3.511, 1.18, 9.326], [5.892, 3.198, 5.787]]}}, "structure_relaxed_by_dft": {"cubic_cell_side_angstrom": 10.387, "positions_angstrom": {"Mg": [[6.708, 7.961, 1.897], [3.242, 4.634, 9.237], [4.763, 6.898, 0.191], [6.913, 10.317, 4.919]], "N": [[8.707, 0.928, 5.389], [2.944, 9.041, 3.443]], "O": [[0.037, 10.079, 7.285], [2.063, 4.525, 0.625], [3.323, 1.199, 4.309], [8.695, 7.232, 9.289], [5.558, 9.616, 6.598], [2.304, 3.619, 7.961], [1.111, 2.023, 1.078], [3.033, 9.679, 6.04], [8.812, 8.27, 1.292], [1.502, 6.667, 7.252], [5.965, 9.209, 3.551], [5.127, 5.251, 9.378], [4.708, 3.324, 4.698], [4.814, 7.311, 2.288], [0.656, 4.661, 2.661], [2.035, 0.67, 8.925], [0.924, 0.222, 4.83], [7.387, 6.264, 1.093], [6.815, 0.48, 1.041], [9.196, 6.725, 6.805], [10.122, 0.261, 9.868], [5.943, 8.56, 0.123], [6.497, 0.286, 8.794], [3.286, 2.985, 2.425], [0.186, 8.286, 3.326], [7.366, 3.47, 5.177], [1.346, 8.59, 8.976], [10.307, 4.529, 7.366], [8.874, 2.137, 0.823], [0.459, 5.592, 5.061], [4.532, 7.69, 5.096], [7.75, 4.886, 8.462], [0.051, 2.788, 9.178], [6.564, 6.713, 7.57], [9.128, 0.09, 2.405], [6.081, 1.603, 6.251], [0.517, 2.105, 6.642], [2.023, 3.536, 4.614], [2.016, 6.826, 2.009], [4.28, 1.362, 7.969], [10.19, 6.075, 0.655], [3.748, 7.963, 7.735], [3.39, 2.591, 10.218], [2.887, 6.577, 9.642], [7.566, 1.916, 3.176], [1.042, 9.27, 1.375], [4.356, 0.214, 10.298], [5.576, 4.155, 7.037], [9.769, 3.208, 4.258]], "Si": [[4.225, 8.636, 6.366], [8.423, 2.372, 4.55], [0.213, 5.912, 6.627], [2.408, 2.978, 1.086], [4.575, 8.295, 3.536], [2.479, 10.247, 4.632], [5.93, 10.132, 10.26], [10.268, 0.739, 6.023], [9.936, 9.142, 2.061], [2.335, 7.441, 8.42], [5.62, 0.634, 7.479], [8.054, 1.172, 1.82], [1.684, 8.309, 2.575], [6.155, 5.189, 8.159], [8.145, 6.437, 8.002], [0.792, 3.226, 7.783], [10.242, 1.805, 0.021], [8.731, 6.806, 0.473], [0.615, 4.235, 4.203], [0.76, 10.059, 8.731], [1.11, 5.601, 1.454], [3.327, 2.783, 4.043], [3.473, 1.197, 9.357], [5.903, 3.2, 5.785]]}}, "run_times": ["a learned potential's quench at 7 K/ps in LAMMPS, 4 melts to a run, 4 runs (399 to 401 atoms): 4,051 to 4,096 s each on 4 vCPUs (AMD EPYC).", "a learned potential's quench of 6 small cells in LAMMPS (81 atoms): 196 s on 4 vCPUs (AMD EPYC).", "r²SCAN relaxation, 6 runs (79 to 81 atoms): 19 to 72 s each on 16 vCPUs (Intel Xeon).", "r²SCAN single point, 6 runs (79 to 81 atoms): 7 to 20 s each on 16 vCPUs (Intel Xeon).", "HSE06 single point, 6 runs (79 to 81 atoms): 19 to 37 s each on 16 vCPUs (Intel Xeon)."]}